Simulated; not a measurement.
{"formula": "La6FeGe2S14", "space_group": "P3", "property": "orbital make-up of the electronic states", "method": {"name": "r²SCAN, with Löwdin's projections of the states", "program": "our DFT code", "known_error": "In our tests on 61 crystals, our DFT code and VASP agreed within 0.05 eV on a centre and 1 point on a share nine times in ten, but another choice of orbitals often changes a share by 10 to 60% of itself, and typically moves a centre by 0.1 eV, or by 0.3 for an early metal's d and 0.7 for a metal's p."}, "notes": ["Our DFT code projects the states on free atoms' orbitals, made orthogonal by Löwdin's method, and our own script averages over energy, so counts and shares are approximate.", "A shell's centre is the mean energy of the middle 80% of its filled states, over all its element's atoms, and its marks are the means around their 10% and 90% points. Its count includes its share of the bonds, so a formally empty shell has one too.", "Energies are from the valence-band top, and states are counted down to −12 eV, or −17 for La 5d, Ge 4s, Ge 4p and S 3p. A shell may have gaps between its marks, so its centre is a mean and needn't be a level. Weight in a distant band can pull a mark far out, and the centre too.", "The shares of the highest filled and the lowest empty state are means over any states that are degenerate with them. Those within 0.3 eV can differ, since a flatter band nearby can outweigh that state.", "The rest of the states lies in shells that aren't named, such as most elements' outer s, or in no orbital, as between the atoms. Most metals' empty p shells aren't projected on, so their neighbours' counts and shares take in part of that weight.", "The d shell of La is wide enough to take in part of the neighbours' states, so its weight in the filled states can be too high.", "The f shell of La is empty in the free atom, so its count is mixed in from other states, and its weight in the filled states depends much on the projection.", "r²SCAN puts the empty f levels of La too low, so their share of the lowest empty states can be too high.", "The remaining notes are on the crystal's structure and ground state.", "r²SCAN can choose the wrong magnetic order, or give one to a crystal that really has none."], "caution": "The crystal's structure or ground state is in some doubt; see the notes after the results.", "structure": {"cell": {"a": 10.355, "c": 5.854}, "sites": [["La", "3d", 0.1264, 0.3551, 0], ["La", "3d", 0.356, 0.2306, 0.4972], ["Fe", "1a", 0, 0, 0.7313], ["Ge", "1b", "1/3", "2/3", 0.585], ["Ge", "1c", "2/3", "1/3", 0.0785], ["S", "1b", "1/3", "2/3", 0.2126], ["S", "1c", "2/3", "1/3", 0.7066], ["S", "3d", 0.0837, 0.2403, 0.4973], ["S", "3d", 0.1075, 0.5853, 0.732], ["S", "3d", 0.2403, 0.1541, 0.9681], ["S", "3d", 0.5207, 0.1079, 0.2267]], "relaxed_in": "r²SCAN", "starting_structure": "a guess, made by putting other elements into another crystal's structure, and relaxing or resizing it with learned potentials"}, "values": {"filled_shells": {"La 5d": {"electrons_per_atom": 1.7, "centre_eV": null, "lower_mark_eV": null, "upper_mark_eV": -2.0}, "La 4f": {"electrons_per_atom": 0.2, "centre_eV": -2.31, "lower_mark_eV": -3.9, "upper_mark_eV": -1.3}, "Fe 3d": {"electrons_per_atom": 6.3, "centre_eV": -3.19, "lower_mark_eV": -4.6, "upper_mark_eV": -0.4}, "Ge 4s": {"electrons_per_atom": 1.1, "centre_eV": -10.85, "lower_mark_eV": -14.7, "upper_mark_eV": -7.5}, "Ge 4p": {"electrons_per_atom": 2.1, "centre_eV": null, "lower_mark_eV": null, "upper_mark_eV": -3.8}, "S 3p": {"electrons_per_atom": 4.7, "centre_eV": -3.01, "lower_mark_eV": -5.2, "upper_mark_eV": -1.6}}, "shares_within_0.3_eV_of_the_valence_band_top_percent": {"Fe 3d": 78, "S 3p": 12, "La 5d": 6, "La 4f": 3, "the rest": 2}, "shares_within_0.3_eV_of_the_conduction_band_bottom_percent": {"Fe 3d": 70, "S 3p": 10, "La 5d": 9, "La 4f": 6, "the rest": 4}, "shares_of_the_highest_filled_state_percent": {"Fe 3d": 76, "S 3p": 16, "La 5d": 4, "La 4f": 3, "the rest": 2}, "shares_of_the_lowest_empty_state_percent": {"Fe 3d": 68, "La 5d": 13, "S 3p": 8, "La 4f": 5, "Ge 4s": 1, "the rest": 4}, "other_spins_edge_below_the_valence_band_top_eV": 0.67, "other_spins_edge_above_the_conduction_band_bottom_eV": 0.5, "top_and_bottom_have_opposite_spins": false}, "ground_state": {"method": "r²SCAN", "program": "our DFT code", "energy_above_hull_meV_per_atom": 0, "magnetic_order": "ferromagnetic", "kind_of_order_is_decided_in_this_method": false}, "notes_on_the_results": {"notes": ["Part of La 5d lies far down, among the s bands, which pull its lower mark down to −12.5 eV, and can pull its centre too, which comes out at −4.27 eV, so neither is given as a value.", "Part of Ge 4p lies far down, among the s bands, which pull its lower mark down to −13.2 eV, and can pull its centre too, which comes out at −7.26 eV, so neither is given as a value.", "The remaining notes are on the crystal's structure and ground state.", "The magnetic order is undecided, since the lowest states are too close to rank with confidence.", "A distortion to a lower symmetry strains the crystal by up to 0.5% and shifts atoms by up to 0.04 Å, which is averaged out in the structure that is given.", "Without a U, the gap in r²SCAN of a compound with moments on an open d shell can be several times too narrow."]}, "run_times": {"this_property": ["Our DFT code, r²SCAN single point with density of states (23 atoms, 80 k-points, 420-point k-mesh for the density of states, spin-polarised): 17 min on 16 vCPUs (AMD EPYC)."]}}